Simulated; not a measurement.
{"property": "local vibrational modes of a defect", "host": "α-quartz SiO₂", "formula": "SiO2", "defect": "Hf on a site of Si paired with N on a site of O", "symbol": "Hf_Si–N_O", "charge": "+2", "space_group_of_the_host": "P3_221", "series": ["Local modes of N on a site of O paired with another defect, in α-quartz SiO₂", "Local modes of Hf_Si–N_O in α-quartz SiO₂, by charge", "Local modes of Hf_Si–N_O(+2) across hosts"], "method": "Every value is calculated by DFT, and not measured, in the plane-wave PAW program VASP 6.6.1, and is in the meta-GGA r²SCAN unless it's under another method's name. The cell has 72 sites, on the lattice of r²SCAN in our DFT code, with one mean-value k-point, a cutoff of 500 eV and the PAW files Hf_sv_GW, N_GW_new, O_GW_new and Si. Its charge has a uniform background, and its forces no correction for that. Each run began with a rough one in PBEsol, from neutral atoms, whose mismatch in charge can set off a BRMIX warning there. The form and spin that it starts from were the lowest at this charge in HSE06, in a search of many sites, shapes and spins in our DFT code, on an earlier build, in which this charge is stable for some Fermi levels. That leaves out states whose carrier spreads into the host's bands. Such a search misses a lower form in about 4% of cases. r²SCAN relaxed that start, and moved the light atom (N#1) by ±0.02 Å along three axes. The other force constants began as the perfect supercell's in r²SCAN, with guessed springs for new bonds. Those that a local mode needs were then calculated, by further moves along it, until at least 95% of it lay along calculated moves. That analysis is by our own code. To compare methods, the screened hybrid HSE06 and the GGAs PBEsol and RPBE were each set to relax the defect in that cell, and to move it there along the highest of those modes, up to three (only the highest of a degenerate set), allowing for a small change in their shape. All keep that one lattice. Each method's own would change its values. There is no dispersion term, spin–orbit coupling, temperature or zero-point expansion of the lattice.", "lab_check": "For modes of heavier atoms, r²SCAN passed a check against 45 measured lines in semiconductors, with none in an oxide. It found no mode for one. Its harmonic values of the rest were 2.0% off on average and 9% at worst, and its changes between defects in one host were 8% off, with the right sign in 269 of the 270 that were over 3%. HSE06 was about 2% off, and PBEsol and RPBE 3 to 4% too low. Over both H and heavier atoms, 45 isotope shifts were 4.6% off. Most of the measured lines were read in abstracts, reviews and tables, and no mode in a gap of the host's bands was among them.", "known_error": "In 95 defects in oxides, nitrides and other crystals with wide gaps, a cell of about twice this size changed local modes by 0.5% on average and 2.6% at most, but for one that relaxed otherwise. A 2×2×2 k-mesh changed those of about 120 defects by 0.2% on average and 3% at most. Harder PAW files at 950 eV changed 115 defects' modes by 0.5% on average and 7% at most. Moving every atom changed three defects' by at most 0.2%. A mode near a band's edge can count as local in one cell and not in another, and one can be missed if it's weakly localised, above all in a gap, or if it lies mostly on a displaced neighbour. Under 1,000 cm⁻¹ HSE06's values, which come from its forces, are now and then rough. ", "definitions": "A local mode here lies outside the perfect crystal's phonon bands (over 1% above their top, or in a gap and 2.5% clear of them), and has at least 30% of its kinetic energy on the light atoms and their neighbours. The defect's other atoms may have modes of their own, which are given apart, and only where they were calculated and lie over 2% above the bands. The point group is that of the atoms within about 3 Å of the defect, to 0.05 Å. Modes that it makes degenerate are given as one, at their mean, since the cell's shape and its k-points can split them, and can lower the point group too. Wavenumbers are harmonic unless they're called anharmonic, and are for each element's commonest isotope. Whether a mode shows in infrared absorption or Raman scattering isn't calculated. A light atom's force constants and own wavenumbers are with every other atom held, along its three principal axes, and aren't lines of a spectrum. Its quartiles are those of the wavenumbers among which its kinetic energy along that axis is shared once all atoms move. Inside the host's bands these are rough, since they rest mostly on the perfect crystal's force constants, and are no sharp lines. A small v is a vacancy.", "structure_in_r²SCAN": {"shape": "One Hf lies between the sites, with 5 O at 1.88 to 2.37 Å and 1 N at 2.15 Å. One N lies 0.67 Å from a 2-fold site of O, with 1 O at 1.33 Å, 1 Si at 1.79 Å and 1 Hf at 2.15 Å. A 4-fold site of Si is empty, 1.79 Å from the Hf and 1.52 Å from the N. Those two atoms are 2.15 Å apart.", "point_group": "C1", "atoms_Å": {"N#1": "0.000 0.000 0.000", "O#2": "-0.165 -0.959 0.905", "Si#3": "-0.871 0.818 -1.333", "Hf#4": "1.990 -0.076 -0.817", "O#5": "1.469 -1.861 -1.345", "O#6": "0.580 1.355 -2.064"}, "largest_force_left_eV/Å": 0.007}, "electrons_in_r²SCAN": {"net_spin_μB": 1, "moments_in_the_atoms'_spheres_μB": {"N#1": 0.45, "O#2": 0.24}, "least_gap_within_one_spin_at_the_k_point_eV": 2.05, "energies_of_other_net_spins_above_it_unrelaxed_eV": {"3 μB": 5.35}}, "top_of_the_host's_phonon_bands_in_r²SCAN": "1226 cm⁻¹, from the force constants of a perfect cell of 144 sites. Those lack the long-range field of the longest longitudinal optical waves, which may lie higher, or in a gap. Without that field a gap among the optical bands can also close, and a mode in it then isn't listed.", "local_modes": [{"r²SCAN_wavenumber_cm⁻¹": 1295, "degeneracy": 1, "lies": "6% above the host's phonon bands, but so near them that the longest longitudinal optical waves, which the cell lacks, may reach it", "motion": "It mainly stretches O#2–N#1.", "shares_of_its_kinetic_energy": {"N#1": 0.58, "O#2": 0.38}, "moves_for_a_longest_of_1": {"N#1": "0.12 0.66 -0.74", "O#2": "-0.19 -0.49 0.54", "Si#3": "0.07 -0.06 0.08"}, "changes_of_bonds_with_those_moves": {"N#1–O#2": 1.74, "N#1–Si#3": -0.91, "N#1–Hf#4": -0.37}, "direction_of_N#1's_move": "42° from the c axis", "isotopes_in_r²SCAN": [{"change": "¹⁵N in place of ¹⁴N at N#1", "wavenumber_cm⁻¹": 1271, "shift_cm⁻¹": -24.7}, {"change": "¹⁸O in place of ¹⁶O at O#2", "wavenumber_cm⁻¹": 1268, "shift_cm⁻¹": -27.0}], "by_method_cm⁻¹": {"r²SCAN": 1295, "HSE06": 1389, "PBEsol": 1297, "RPBE": 1234}, "methods'_range_as_%_of_their_mean": 11.9}], "light_atoms_in_r²SCAN": [{"atom": "N#1", "neighbours_Å": {"O#2": 1.329, "Si#3": 1.79, "Hf#4": 2.153}, "principal_axes": [{"axis": "-0.14 -0.64 0.75", "force_constant_eV/Å²": 56.1, "own_wavenumber_cm⁻¹": 1044, "quartiles_cm⁻¹": [500, 1300, 1300]}, {"axis": "-0.98 0.18 -0.02", "force_constant_eV/Å²": 20.9, "own_wavenumber_cm⁻¹": 637, "quartiles_cm⁻¹": [620, 660, 700]}, {"axis": "0.12 0.74 0.66", "force_constant_eV/Å²": 6.53, "own_wavenumber_cm⁻¹": 356, "quartiles_cm⁻¹": [290, 340, 390]}]}], "bonds_by_method_Å": {"N#1–O#2": {"r²SCAN": 1.329, "HSE06": 1.311, "PBEsol": 1.322, "RPBE": 1.341}}, "host_crystal": {"primitive_cell_Å": ["4.9192 0.0000 0.0000", "-2.4596 4.2602 0.0000", "0.0000 0.0000 5.4160"], "supercell_matrices": {"72 sites": [[-1, -2, -1], [1, 2, -1], [2, 0, -1]]}}, "run_times": ["r²SCAN relaxation, force constants and local modes, in VASP, in the small cell (72 atoms): 4,647 s on 16 vCPUs (AMD EPYC).", "HSE06 relaxation and displacements, in VASP, in the small cell (72 atoms): 4,013 s on 32 vCPUs (Intel Xeon).", "PBEsol relaxation and displacements, in VASP, in the small cell (72 atoms): 948 s on 16 vCPUs (AMD EPYC).", "RPBE relaxation and displacements, in VASP, in the small cell (72 atoms): 1,041 s on 16 vCPUs (AMD EPYC).", "r²SCAN single point at another spin, in VASP, in the small cell (72 atoms): 132 s on 16 vCPUs (Intel Xeon)."]}